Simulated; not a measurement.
{"formula": "Sc5Bi2As", "space_group": "Pnma", "property": "Bader charges", "method": {"name": "r²SCAN, with Bader's analysis of the density", "program": "our DFT code", "known_error": "In our tests on over 100 crystals, our DFT code's and VASP's mean charges of an element differed by 0.01 e in the median, and by about 0.3 e at most, in perchlorates, where our DFT code's match a calculation with all the electrons."}, "notes": ["Sites are numbered by element in the order of the structure's list, and are given only where an element's atoms differ by 0.05 e or more.", "A Bader charge is not an oxidation state: in a salt it's usually smaller, and in an alloy it also counts how the atoms share the space.", "Our own script averages the atoms' charges, and gives any maximum of the density on a bond between two like atoms of a non-metal or metalloid to those atoms.", "Electrons between the atoms, as in an electride, count as an atom's unless the density has a maximum there.", "The values leave out spin–orbit coupling."], "caution": "The crystal's structure or ground state is in some doubt; see the notes after the results.", "values": {"mean_charges_e": {"Sc": 1.23, "Bi": -1.94, "As": -2.28}, "charges_of_unlike_sites_e": {"Sc1": 0.93, "Sc2": 1.41, "Sc3": 1.35, "Sc4": 1.23}, "mean_basin_volumes_Å3": {"Sc": 14.4, "Bi": 39.2, "As": 33.2}}, "structure": {"cell": {"a": 11.314, "b": 8.61, "c": 7.532}, "sites": [["Sc", "4c", 0.0019, 0.25, 0.0349], ["Sc", "4c", 0.209, 0.25, 0.3445], ["Sc", "4c", 0.2923, 0.25, 0.8622], ["Sc", "8d", 0.0615, 0.0579, 0.6829], ["Bi", "8d", 0.1739, 0.5101, 0.0713], ["As", "4c", 0.4773, 0.25, 0.0872]], "relaxed_in": "r²SCAN", "starting_structure": "a guess, made by putting other elements into another crystal's structure, and relaxing or resizing it with learned potentials"}, "ground_state": {"method": "r²SCAN", "program": "our DFT code", "energy_above_hull_meV_per_atom": 0, "magnetic_order": "ferromagnetic", "kind_of_order_is_decided_in_this_method": false}, "notes_on_the_results": {"notes": ["The remaining notes are on the crystal's structure and ground state.", "The magnetic order is undecided, since the lowest states are too close to rank with confidence. DFT often gives a metal weak moments that the real one lacks, so this one's may not be real."]}, "run_times": {"this_property": ["Our DFT code, r²SCAN single point with Bader charges (32 atoms, 120 k-points, spin-polarised): 5.3 min on 16 vCPUs (Intel Xeon)."]}}